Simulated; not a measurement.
{"reaction": "Si(CH3)2(N(CH3)2)2 + SiH(OSiH3)3 → SiH(CH3)2(N(CH3)2) + Si(OSiH3)3(N(CH3)2)", "site": "SiH(OSiH3)3 stands for a hydride. The surface is silica.", "what": "Exchange. It breaks Si–N and Si–H, and makes Si–H and Si–N.", "about": "In area-selective deposition, unwanted growth often starts at a few sites or flaws of the surface that should stay bare. This is one first reaction at such a site, of a precursor, a fragment of one, an inhibitor, a co-reactant or a by-product. The second reactant is a small molecule that stands for one site of a surface, and its other groups only cap the bonds that would go on into the solid. It's free in the gas, so it lacks the solid's stiffness, crowding and neighbouring sites, and a cap that bends round and binds can set a value or a trend. Each molecule is taken as a monomer, though some dimerise, as many of Al's do. The entropies and rates are those of two free molecules, so they don't give a chance of sticking to a surface. The reaction was listed by rule, so the same pair may react faster in another way, and its molecules may never have been made. A complex may be held by a cap, and needn't be the lowest. Formulas show which atoms were joined at the start, and no multiple bonds.", "method": {"program": "PySCF 2.15.1, in Gaussian basis sets with density fitting. Elements beyond Kr have scalar-relativistic core potentials, and lighter ones no relativity.", "search": "The learned potential OrbMol-v2 searched each molecule's shapes, conformers and spins. It sought the path from random guesses with the bonds half made, and by drawing the free molecules together, and followed each saddle down on both sides. Isomers of one complex are taken to interconvert freely.", "structures": "The lowest few forms of each molecule and the lowest path's saddles were relaxed in ωB97X-D3(BJ), in def2-TZVP with def2-SVP on C and H. So were that path's intermediates, and the reactants' complex and the deepest one where the potential binds them by over 34 kJ/mol, in one whole spin. That functional also gave the harmonic vibrations (by finite differences), the dipoles, the Mayer bond orders and the Hirshfeld charges, whose free atoms are spherical, spin-restricted Hartree–Fock ones.", "energies": "Single points on those structures in def2-TZVPD, with no counterpoise correction. ωB97M-V is the main method, and each molecule has the spin that is lowest in it. Open shells are unrestricted, and so is a singlet saddle, pair's complex or molecule with a partly filled d shell, where ωB97X-D3(BJ) finds that lower. Those states were tested for stability only in that functional, from which the others start. The d⁰ molecules of Cr, Ru and Os were tested too, unless a doubt says otherwise, but are taken as open shells only where all four functionals prefer that by 8 kJ/mol or more, since exact exchange favours it. Other singlet molecules are restricted and untested. r²SCAN has no exact exchange, and usually puts barriers too low. Spin–orbit coupling is left out, but for the levels of free O, OH and halogen atoms, which are from separate first-order PBE0 runs in our DFT code.", "thermal_terms": "Ideal gases at 1 bar, of rigid rotors with unscaled harmonic vibrations, each in one conformer. The entropy of modes under about 100 cm⁻¹ is damped by Grimme's formula. All the methods share these terms.", "rates": "Transition-state theory from the free reactants over each saddle, with Eckart's tunnelling. That is in series with their meeting, as hard spheres 5 Å across, and with the products' parting, by detailed balance with such a meeting (or for a single product, with its falling apart at kT/h). They're forward rates, in the limit of high pressure, with any complex in a steady state. An error of 10 kJ/mol changes one eightfold at 300 °C. The shared entropies' error can be tenfold too, and isn't in the spread."}, "known_errors": ["Against measurements on small molecules, ωB97M-V missed three of our five marks. Its reaction enthalpies are off by 7 kJ/mol on average (8%) in 27 cases with no transition metal, which passed, and by 20 (24%) in 14 with one, which missed. Its 16 rates of abstraction are off threefold on average, which passed. Its 12 other rates are off twentyfold, and their changes between like cases by 106%, which missed. The worst are its only two of transition metals: Ti(NMe2)4 with NH3 is ten million times too slow, for no known reason, and Fe(CO)4 with H2, which changes spin, 20,000 times too fast. Its 20 activation energies are off by 7 kJ/mol (42%), which missed. In that order CCSD(T), which lacks that Ti case, is off by 6%, 16%, elevenfold, eightfold and 21%. Four more cases have no calculated rate. Nearly all the rates are of silanes and germanes, and none is of Mo, W, Ru, Rh or Ir, nor of an exchange between centres, a silylation, an addition to an oxo or a transfer of O.", "In 47 random cases with a rate, most of them small, a separate search from other random starts gave one over ten times higher in 1 (2%), by 300,000 times, and over ten times lower in 2.", "DFT refines only the potential's lowest saddle for a stage, unless that fails. ", "No site's model was checked against a measurement on a surface. So a small difference between two sites may be chance."], "molecules": {"Si(CH3)2(N(CH3)2)2": {"spin": "singlet", "reacting_bonds": ["Si–N 1.73 Å, order 1.09"], "charges_e": ["Si +0.43"], "dipole_D": 0.1, "symmetry_number": 2}, "SiH(OSiH3)3": {"spin": "singlet", "reacting_bonds": ["Si–H 1.47 Å, order 0.97"], "charges_e": ["Si +0.56"], "dipole_D": 0.9, "symmetry_number": 3}, "SiH(CH3)2(N(CH3)2)": {"spin": "singlet", "reacting_bonds": ["Si–H 1.49 Å, order 0.94"], "charges_e": ["Si +0.39"], "dipole_D": 0.85, "symmetry_number": 1}, "Si(OSiH3)3(N(CH3)2)": {"spin": "singlet", "reacting_bonds": ["Si–N 1.69 Å, order 1.21"], "charges_e": ["Si +0.57"], "dipole_D": 1.27, "symmetry_number": 1}}, "reaction_enthalpy_at_298_K_kJ_mol": {"ωB97M-V": -6.6, "PW6B95-D3(BJ)": -5.4, "PBE0-D3(BJ)": -7.9, "r²SCAN-D4": -8.9, "range": "3.5 kJ/mol, of values near zero", "signs": "agree"}, "of_which_zero_point_kJ_mol": -1.4, "reaction_entropy_at_298_K_J_mol_K": 23.3, "ωB97M-V_reaction_free_energy_at_1_bar_kJ_mol": {"100 °C": -15.2, "200 °C": -17.4, "300 °C": -19.5, "400 °C": -21.7}, "paths": [{"whole_spin": "singlet", "tries": 224, "path": "The lowest found. A lower one may exist.", "stages": [{"imaginary_mode_cm-1": "138i", "enthalpy_over_the_free_reactants_at_298_K_kJ_mol": {"ωB97M-V": 92.8, "PW6B95-D3(BJ)": 88.2, "PBE0-D3(BJ)": 87.1, "r²SCAN-D4": 89.7, "range": "5.7 kJ/mol, 6% of their mean size", "signs": "agree"}, "of_which_zero_point_kJ_mol": 11.9, "entropy_at_298_K_J_mol_K": -233.1, "parting": ["Si–N 2.17 Å, order 0.44", "Si–H 1.85 Å, order 0.24"], "forming": ["Si–H 1.57 Å, order 0.64", "Si–N 1.79 Å, order 0.91"], "charge_on_the_first_reactants_atoms_e": 0.12, "structure_Å": "C 0.00 0.00 0.00; H -0.53 0.63 0.74; H 0.16 0.61 -0.90; H 0.99 -0.25 0.42; N -0.73 -1.21 -0.33; C -0.80 -2.09 0.82; H -1.39 -1.65 1.65; H -1.25 -3.06 0.57; H 0.22 -2.29 1.22; Si -1.71 -1.32 -1.78; C -2.36 -3.10 -1.59; H -1.58 -3.87 -1.51; H -2.97 -3.15 -0.67; H -3.03 -3.36 -2.42; C -3.29 -0.28 -1.81; H -3.09 0.72 -1.40; H -3.70 -0.15 -2.82; H -4.06 -0.75 -1.19; N -1.37 -1.77 -3.87; C -2.51 -2.00 -4.77; H -3.11 -2.85 -4.41; H -2.17 -2.21 -5.80; H -3.15 -1.10 -4.80; C -0.41 -2.89 -3.96; H -0.93 -3.84 -3.78; H 0.06 -2.92 -4.96; H 0.37 -2.76 -3.20; Si -1.70 2.50 -3.35; H -3.15 2.82 -3.31; H -0.98 3.57 -4.07; H -1.17 2.40 -1.96; O -1.51 1.08 -4.15; Si -0.53 -0.22 -4.19; H -0.76 -0.22 -2.36; O -0.29 -0.37 -5.84; Si -0.74 0.60 -7.08; H -0.10 0.09 -8.31; H -2.22 0.57 -7.25; H -0.32 2.00 -6.85; O 1.02 -0.10 -3.69; Si 2.39 -0.11 -4.62; H 3.53 0.12 -3.70; H 2.36 0.98 -5.63; H 2.56 -1.42 -5.30"}], "lowest_complexes_found": [{"what": "the products' complex", "enthalpy_over_the_free_reactants_at_298_K_kJ_mol": {"ωB97M-V": -35.8, "PW6B95-D3(BJ)": -38.1, "PBE0-D3(BJ)": -35.0, "r²SCAN-D4": -33.2, "range": "4.9 kJ/mol, 14% of their mean size", "signs": "agree"}, "entropy_at_298_K_J_mol_K": -185.7, "parting": ["Si–N 4.17 Å, order 0.00", "Si–H 3.19 Å, order 0.00"], "forming": ["Si–H 1.49 Å, order 0.93", "Si–N 1.70 Å, order 1.23"], "charge_on_the_first_reactants_atoms_e": 0.07}]}], "rates": {"°C": [100, 200, 300, 400], "log10_rate_constant_cm3_per_molecule_and_s": {"ωB97M-V": [-31.5, -28.5, -26.5, -25.1], "PW6B95-D3(BJ)": [-30.9, -28.0, -26.1, -24.8], "PBE0-D3(BJ)": [-30.7, -27.9, -26.0, -24.7], "r²SCAN-D4": [-31.1, -28.2, -26.3, -24.9], "range": [0.8, 0.6, 0.5, 0.4]}, "ωB97M-V_log10_chance_per_collision": [-21.9, -19.0, -17.0, -15.6], "ωB97M-V_limited_at_300_°C_by": "a saddle", "ωB97M-V_tunnelling_factor_at_the_highest_saddle": [1.0, 1.0, 1.0, 1.0]}, "run_times": ["search over shapes, conformers and spins, with the learned potential OrbMol-v2, 2 runs (25 to 27 atoms): 79 to 131 s each on 16 vCPUs (AMD EPYC, Intel Xeon).", "ωB97X-D3(BJ) relaxations and vibrations, and single points in four functionals, in PySCF, 3 runs (17 to 27 atoms): 431 to 2,065 s each on 8 vCPUs (AMD EPYC).", "search over shapes, conformers and spins, with the learned potential OrbMol-v2, 2 runs (17 to 19 atoms): 49 to 73 s each on 4 vCPUs (AMD EPYC).", "ωB97X-D3(BJ) relaxations and vibrations, and single points in four functionals, in PySCF (25 atoms): 3,563 s on 16 vCPUs (AMD EPYC).", "search for a reaction's path, with the learned potential OrbMol-v2 (44 atoms): 2,451 s on 16 vCPUs (AMD EPYC).", "ωB97X-D3(BJ) saddle search and vibrations, and single points in four functionals, in PySCF (44 atoms): 13,775 s on 32 vCPUs (Intel Xeon).", "ωB97X-D3(BJ) relaxation of a complex, its vibrations, and single points in four functionals, in PySCF (44 atoms): 9,949 s on 32 vCPUs (AMD EPYC).", "search for a reaction's path, with the learned potential OrbMol-v2 (44 atoms): 2,536 s on 32 vCPUs (AMD EPYC)."]}